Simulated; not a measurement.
{"subject": "a clean grain boundary", "material": "TiN (rock salt)", "boundary": "Σ5 (310)[001] symmetric tilt boundary", "method": "Plane-wave PAW DFT in our DFT code, at 0 K, without vibrations or spin–orbit coupling. The cell is a periodic bicrystal of 76 atoms, with two equivalent boundaries about 13 Å apart. r²SCAN relaxed its atoms (to 0.01 eV/Å, from a shaken start in place of the program's test for saddles) and its third vector, with the other two held at r²SCAN's bulk lattice. The boundary's energy is the bicrystal's excess over the perfect crystal, on the same k-points in the plane. The work of separation is the energy to part one boundary into two faces in the same repeat, so it has no plastic work and no larger reconstruction. The faces are as the cut leaves them, and may keep part of the boundary. r²SCAN relaxed the faces on a coarser mesh, and their energy is on the bicrystal's. The values in PBEsol and RPBE are single points on r²SCAN's structures, scaled evenly to each method's own bulk volume. The bicrystal's mesh has 120 k-points, a Gaussian smearing of 0.15 eV is extrapolated to none, and the smooth cutoff's middle is 510 eV in r²SCAN, 480 eV in PBEsol and 480 eV in RPBE. The search for lower electronic states was on for these energies.", "search": "Potentials only proposed the structures. 609 trials, many with annealing, varied the grains' slide and the boundary's number of atoms, in repeats of up to 3 coincidence cells, at the crystal's own composition. Most ran on the learned potential NEP89, and the learned potential PET-MAD ranked the best. The first two searches, which were independent, ended on the same energy. r²SCAN relaxed 4 candidates, and this is the lowest that ended soundly, or the simplest within 0.003 J/m² plus 0.7% of it. The cut is the weakest that the potential found among 58 flat and wavy ones.", "lab_check": "Our energies of conducting compounds' boundaries have no lab check, as we found no usable measurement.", "our_tests": "These are of samples from all our crystals. Of 62 boundaries searched again, about three times as long and from other seeds, 4 fell by 3 to 5% in energy and no other by over 1%. In 30, grains 1.7 times as thick changed the energy by 1.3% on average (at most 6.5%), and the excess volume by 0.03 Å (10% of its mean). Relaxing 13 again, with no symmetry and the program's own tolerances and test for saddles, left 12 within 0.5%, while one grain of the other transformed. On six, VASP's r²SCAN was within 3% of our DFT code's in the work of separation, and in the energy within 4%, or 0.003 J/m² for a twin of 0.02.", "doubts": ["Its work of separation is an upper bound, as a larger repeat or a further search may find a weaker cut."], "geometry": {"relation": "The upper grain is the lower one turned by 180° about the boundary's normal.", "disorientation_deg": 36.9, "lower_grain's_directions": {"x": "[001]", "y": "[1-30]"}, "r²SCAN_lattice_constants_A": [4.232, 4.232, 4.232], "in_series": ["symmetric tilt about [001], at 36.9° (the tilt angle, which is 0° on (100))", "the misorientation of the (310) twin, on other planes through [001], at 0.0° (the plane's inclination to (310))"]}, "boundary_energy_J_m2": {"r²SCAN": 1.994, "PBEsol": 2.095, "RPBE": 1.685}, "work_of_separation_J_m2": {"r²SCAN": 2.0, "PBEsol": 2.01, "RPBE": 1.23}, "agreement": "The methods agree on the sign of the boundary's energy, and span 21% of r²SCAN's value. The methods agree on the sign of the work of separation, and span 39% of r²SCAN's value.", "r²SCAN_form": {"about": "A bond joins unlike atoms within 2.64 Å, so any between like atoms go uncounted. An atom is disturbed if its nearest shells, of twelve or more atoms, lie, as a root mean square, over a tenth of the shortest bond from their places in either grain. A hole's radius is the distance from its middle to the nearest nucleus. Counts are for one boundary.", "excess_volume_A3_per_A2": 0.64, "repeat_in_coincidence_cells": 1, "repeat's_area_A2": 28.3, "the_boundary's_plane_is": "a glide plane", "disturbed_atoms_per_nm2": 56.5, "net_bonds_missing_per_nm2": 14.1, "bonds_cut_in_separation_per_nm2": 14.1, "shortest_distances_A": {"bicrystal": {"N–N": 2.83, "N–Ti": 1.97, "Ti–Ti": 2.86}, "bulk": {"N–N": 2.99, "N–Ti": 2.12, "Ti–Ti": 2.99}}, "roomiest_hole's_radius_A": {"bicrystal": 2.1, "bulk": 1.83}}, "r²SCAN_sites": {"about": "The 11 most disturbed of the boundary's unlike sites, and then the bulk's.", "columns": ["element", "height_over_the_boundary_A", "in_each_repeat", "bonds", "shortest_bond_A", "mean_bond_A", "voronoi_volume_A3", "bader_charge_e"], "rows": [["Ti", 0.69, 2, 5, 2.04, 2.13, 11.5, 1.68], ["N", 0.65, 2, 5, 2.05, 2.12, 11.2, -1.74], ["Ti", 2.15, 2, 5, 1.97, 2.08, 10.8, 1.66], ["N", 2.11, 2, 5, 2.05, 2.08, 10.8, -1.72], ["Ti", 1.06, 2, 6, 2.05, 2.17, 10.3, 1.92], ["N", 1.18, 2, 6, 2.08, 2.16, 10.3, -1.87], ["Ti", 2.58, 2, 6, 2.06, 2.11, 9.4, 1.91], ["N", 2.58, 2, 6, 2.04, 2.11, 9.4, -1.86], ["Ti", 3.29, 2, 6, 2.12, 2.15, 9.8, 1.79], ["Ti", 4.06, 2, 6, 2.06, 2.1, 9.3, 1.85], ["N", 3.29, 2, 6, 2.12, 2.18, 10.2, -1.8], ["Ti", "bulk", null, 6, 2.12, 2.12, 9.5, 1.83], ["N", "bulk", null, 6, 2.12, 2.12, 9.5, -1.83]]}, "r²SCAN_other_forms": [{"repeat_in_coincidence_cells": 1, "boundary_energy_J_m2": 1.995, "excess_volume_A3_per_A2": 1.23}, {"repeat_in_coincidence_cells": 2, "boundary_energy_J_m2": 2.085, "excess_volume_A3_per_A2": 0.94}], "r²SCAN_structure": {"about": "The relaxed bicrystal, in Cartesian Å. One boundary lies at z = 13.35, and the other at about 0.", "cell": [[4.232, 0.0, 0.0], [0.0, 6.692, 0.0], [0.0, 0.0, 26.702]], "atoms": ["N 2.12 6.31 0.65", "Ti 0.00 6.27 0.69", "Ti 2.12 4.11 1.06", "N 0.00 4.24 1.18", "N 2.12 2.35 2.11", "Ti 0.00 2.39 2.15", "Ti 2.12 0.34 2.58", "N 0.00 0.33 2.58", "N 2.12 5.01 3.29", "Ti 0.00 5.02 3.29", "N 0.00 3.02 4.02", "Ti 2.12 3.04 4.06", "Ti 0.00 0.96 4.64", "N 2.12 0.99 4.65", "N 0.00 5.68 5.32", "Ti 2.12 5.71 5.36", "Ti 0.00 3.67 5.99", "N 2.12 3.69 6.03", "N 0.00 1.67 6.68", "Ti 2.12 1.67 6.68", "N 2.12 6.35 7.32", "Ti 0.00 6.37 7.36", "Ti 2.12 4.33 7.99", "N 0.00 4.36 8.03", "N 2.12 2.35 8.70", "Ti 0.00 2.38 8.71", "Ti 2.12 0.31 9.30", "N 0.00 0.33 9.33", "N 2.12 5.02 10.06", "Ti 0.00 5.02 10.06", "N 0.00 3.02 10.77", "Ti 2.12 3.00 10.77", "Ti 0.00 0.96 11.20", "N 2.12 0.99 11.24", "N 0.00 5.80 12.17", "Ti 2.12 5.93 12.29", "Ti 0.00 3.77 12.66", "N 2.12 3.72 12.70", "N 2.12 0.38 14.00", "Ti 0.00 0.43 14.04", "Ti 2.12 2.58 14.41", "N 0.00 2.45 14.53", "N 2.12 4.34 15.46", "Ti 0.00 4.30 15.50", "Ti 2.12 6.35 15.93", "N 0.00 6.36 15.93", "N 2.12 1.68 16.64", "Ti 0.00 1.67 16.64", "N 0.00 3.68 17.37", "Ti 2.12 3.65 17.41", "Ti 0.00 5.73 17.99", "N 2.12 5.70 18.01", "N 0.00 1.02 18.68", "Ti 2.12 0.98 18.71", "Ti 0.00 3.02 19.34", "N 2.12 3.00 19.38", "N 0.00 5.02 20.03", "Ti 2.12 5.02 20.03", "N 2.12 0.34 20.68", "Ti 0.00 0.33 20.71", "Ti 2.12 2.36 21.35", "N 0.00 2.33 21.38", "N 2.12 4.34 22.05", "Ti 0.00 4.31 22.07", "Ti 2.12 6.38 22.65", "N 0.00 6.36 22.68", "N 2.12 1.67 23.41", "Ti 0.00 1.67 23.41", "N 0.00 3.68 24.12", "Ti 2.12 3.69 24.12", "Ti 0.00 5.74 24.55", "N 2.12 5.70 24.59", "N 0.00 0.90 25.52", "Ti 2.12 0.76 25.64", "Ti 0.00 2.92 26.01", "N 2.12 2.97 26.06"]}, "run_times": ["search for the boundary's low forms, on the learned potential NEP89 (in LAMMPS) and the learned potential PET-MAD, 2 runs: 421 to 460 s each on 16 vCPUs (AMD EPYC).", "r²SCAN relaxation of the bulk, in our DFT code (2 atoms): 16 s on 16 vCPUs (AMD EPYC).", "r²SCAN relaxation of one form of the boundary, with single points of it and of the perfect crystal, in our DFT code, 3 runs (72 to 76 atoms): 155 to 161 s each on 16 vCPUs (AMD EPYC).", "r²SCAN relaxation of one form of the boundary, with single points of it and of the perfect crystal, in our DFT code (148 atoms): 251 s on 32 vCPUs (AMD EPYC).", "choice of the supercell (152 atoms): 2 s on 16 vCPUs (AMD EPYC).", "r²SCAN relaxation of the boundary's supercell, in our DFT code, 2 runs (152 atoms): 38 to 155 s each on 16 vCPUs (AMD EPYC).", "search for the weakest cut, on the learned potential PET-MAD (76 atoms): 53 s on 16 vCPUs (AMD EPYC).", "r²SCAN relaxation and single point of the cleaved cell, in our DFT code (76 atoms): 520 s on 16 vCPUs (AMD EPYC).", "r²SCAN single points of the bicrystal and the perfect crystal, in our DFT code, 2 runs (72 to 76 atoms): 276 to 387 s each on 16 vCPUs (AMD EPYC).", "PBEsol relaxation of the bulk, in our DFT code (2 atoms): 14 s on 16 vCPUs (AMD EPYC).", "PBEsol single points of the bicrystal and the perfect crystal, in our DFT code (76 atoms): 125 s on 16 vCPUs (AMD EPYC).", "PBEsol single point of the cleaved cell, in our DFT code (76 atoms): 201 s on 16 vCPUs (AMD EPYC).", "RPBE relaxation of the bulk, in our DFT code (2 atoms): 17 s on 16 vCPUs (AMD EPYC).", "RPBE single points of the bicrystal and the perfect crystal, in our DFT code (76 atoms): 132 s on 16 vCPUs (AMD EPYC).", "RPBE single point of the cleaved cell, in our DFT code (76 atoms): 192 s on 16 vCPUs (AMD EPYC).", "r²SCAN single points of the bicrystal and the perfect crystal, in our DFT code (148 atoms): 469 s on 32 vCPUs (AMD EPYC)."]}